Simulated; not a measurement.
{"formula": "TlCrS2", "space_group": "P2_1/m", "property": "magnetic ground state among collinear orders", "method": {"name": "r²SCAN", "program": "dft", "known_error": "On insulators without a U in our tests, it told rightly whether a magnet has a net moment or is an antiferromagnet in 124 of 135, missed measured ordered moments by 0.4 μB on average, and gave an order to 9 of 22 that really have none. Its competing phases and elements may have used any of our builds. Put on one zero, their energies agreed within 0.13 meV per atom in nine of ten, but about one magnetic run in fifty ended in another state."}, "notes": ["The moments are spins alone, and a site's is that within a sphere whose radius is about 0.4 of its atom's shortest bond.", "A label such as S2 counts that element's sites, in the structure's order.", "The values with spin–orbit coupling rest on a further run, with no atom moved and the spins started along c. All the others leave it out."], "caution": "Some of these results are doubtful; see the notes after them.", "values": {"magnetic_order": "antiferromagnetic", "kind_of_order_is_decided_in_this_method": true, "net_moment_μB_per_formula_unit": 0.0, "site_moments_μB": {"Cr": [2.72, -2.72], "S2": [0.07, -0.07]}, "with_spin_orbit": {"sizes_of_spin_moments_μB": {"Cr": 2.72}}, "without_it_on_the_same_k_points": {"sizes_of_spin_moments_μB": {"Cr": 2.72}}}, "measured": ["Measured on TlCrS2 (phase not stated): saturation moment per atom 0.497 μB (powder, 3 K)."], "structure": {"cell": {"a": 6.061, "b": 3.582, "c": 7.929, "beta": 90.94}, "sites": [["Tl", "2e", 0.2439, 0.25, 0.4306], ["Cr", "2e", 0.2622, 0.25, 0.9915], ["S", "2e", 0.5869, 0.25, 0.1733], ["S", "2e", 0.9089, 0.25, 0.8447]], "relaxed_in": "r²SCAN", "starting_structure": "a guess, made by putting other elements into another crystal's structure, and relaxing or resizing it with learned potentials"}, "ground_state": {"method": "r²SCAN", "program": "dft", "energy_above_hull_meV_per_atom": 8}, "notes_on_the_results": {"notes": ["By their coarse meshes of k-points, the list's energies can be several meV off.", "The crystal's relaxation began in space group P-3m1 with 4 atoms in the primitive cell, and didn't keep that symmetry.", "Spins are opposed in all of the Cr–Cr pairs at 3.39 Å and in none at 3.58 Å. The spins form (100) layers 2.9 to 3.2 Å apart, two up and two down.", "This is the lowest state found from 14 collinear starts. The list's distances and energies, per Cr, are from rougher runs with fewer k-points, on one structure from earlier in the search, far from the final one. With the two compared states relaxed and with the full k-points, this state lies 20 meV per Cr below parallel spins. The list leaves out further states, from +12.1 up. In the list, the states at −0.7, 0 and +1.1 are metals.", "This order ends lower than in the list, after a relaxation that strains the crystal by up to 1.6% and shifts atoms by up to 0.55 Å.", "Without a U, the gap in r²SCAN of a compound with moments on an open d shell can be several times too narrow."]}}